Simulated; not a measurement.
{"formula": "Y4ZnGe3", "space_group": "Pmm2", "property": "plasma frequency and Fermi velocity", "method": {"name": "r²SCAN", "program": "The DFT code and BoltzTraP2 26.3.1", "known_error": "In our tests on 28 metals, its plasma frequencies missed the measured ones by 13% in the median and were mostly too high, most of all in the magnets Fe and FeSn, at 1.7 and 2.6 times the measured."}, "notes": ["BoltzTraP2 interpolated the bands from 741 irreducible k-points. The sums over the Fermi surface are at 300 K, without spin–orbit coupling. The plasma frequency is Drude's, unscreened. All electrons are taken to have one mean free path λ, which isn't calculated. Correlations that make electrons heavier are left out.", "These are the figures of the magnetic order that is given, and can change much with that order."], "values": {"plasma_frequency_eV": 2.36, "rms_fermi_velocity_1e5_m_per_s": 3.16, "resistivity_times_mean_free_path_1e-16_ohm_m2": 30.3, "lowest_plasma_frequency_eV": 0.74, "highest_plasma_frequency_eV": 3.5, "resistivity_times_mean_free_path_along_best_axis_1e-16_ohm_m2": 14.1, "resistivity_times_mean_free_path_along_worst_axis_1e-16_ohm_m2": 238}, "structure": {"cell": {"a": 4.015, "b": 4.247, "c": 10.817}, "sites": [["Y", "1a", 0, 0, 0], ["Y", "1b", 0, 0.5, 0.497], ["Y", "1c", 0.5, 0, 0.2761], ["Y", "1d", 0.5, 0.5, 0.7785], ["Zn", "1a", 0, 0, 0.71], ["Ge", "1b", 0, 0.5, 0.2232], ["Ge", "1c", 0.5, 0, 0.5599], ["Ge", "1d", 0.5, 0.5, 0.056]], "relaxed_in": "r²SCAN", "starting_structure": "a guess, made by putting other elements into a known structure and scaling its cell"}, "ground_state": {"method": "r²SCAN", "program": "dft", "energy_above_hull_meV_per_atom": 61, "magnetic_order": "antiferromagnetic"}, "notes_on_the_results": {"notes": ["The plasma frequency is 3.50 eV along a, 1.95 along b and 0.74 along c, with a root mean square of 2.36. On their own k-mesh, these sums have 0.49 states per eV and atom at the Fermi level.", "The resistivity times λ is 14.1 × 10⁻¹⁶ Ω m² along a, 41.3 along b and 238 along c, with a harmonic mean of 30.3.", "The remaining notes are on the crystal's structure and ground state.", "Each spin is spread over several atoms or lies between them. The spin density's absolute value adds up to 1.00 μB per formula unit, and the moments within atomic spheres, without their signs, to 0.35. The state that counts as parallel spins has a net moment of 0.62 μB per formula unit. DFT often gives a metal weak moments that the real one lacks, so this one's may not be real."]}, "run_times": {"this_property": ["r²SCAN single point with band energies, 2 runs (16 atoms, 240 k-points, spin-polarised): 7.2 min (bands at 55 k-points) and 8.7 min (bands at 134 k-points) on 4 vCPUs (Intel Xeon).", "r²SCAN single point with band energies, 5 runs (16 atoms, 240 k-points, spin-polarised): from 3.4 min (bands at 272 k-points) to 12 min (bands at 741 k-points) on 16 vCPUs (Intel Xeon), summing to 35 min.", "BoltzTraP2, band interpolation and Boltzmann transport, 4 runs (16 atoms, 24 bands): from 6 s (134 irreducible k-points) to 11 s (741 irreducible k-points) on 4 vCPUs (AMD EPYC), summing to 34 s.", "Together these used 10 vCPU-hours."]}}